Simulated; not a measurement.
{"material": "Im-3m Mo(110) on Fd-3m Ge(110)", "family": "metals on semiconductors and insulators", "design": {"substrate": "Ge", "film": "Mo", "fit": 1}, "method": "One abrupt interface between two stoichiometric slabs in vacuum, at 0 K, with the film strained to the substrate. Indices are on the axes of each space group's standard setting. Each crystal was relaxed beforehand in r²SCAN+rVV10 in VASP. The learned potential PET-MAD ranked its faces and endings, and with D3 chose the arrangement, and but for magnetic metals and some other magnets set the film's thinning and inner displacements and each slab's far face, which DFT holds as they are. r²SCAN+rVV10 in our DFT code (PAW, 480 eV, dipole correction) relaxed up to 6 Å on each side of the interface, and the same atoms of each slab alone, for up to three pairs of endings. The values are those of the pair with the highest work of separation less the cost of its two cuts, which is the potential's less what the bare slabs gain in DFT. Band edges are those of the unstrained bulk crystals in HSE06, plus any spin–orbit shift from r²SCAN in VASP, lined up by the atoms' potentials in each slab's middle, and followed to the interface along any field there.", "check_against_measurements": {"summary": "The barriers were compared with published measurements on 249 pairs, whatever face was measured and with a pair's two barriers related by its measured gap, and were 0.45 eV off for electrons and 0.53 for holes (root mean square), with the largest misses on wide gaps. Their differences between two substrates under one metal beat predicting none, though for electrons only narrowly without the gaps of over 5 eV, but those between two metals on one substrate didn't: they were 0.44 eV off against 0.38, though 70% of those measured at 0.2 eV or more had the right sign. The works were compared with those of 62 pairs, mostly from liquid drops on ceramics or glass and then raised by 28% (the median by which the solid metals' calculated surface energies exceed their liquids' measured surface tensions), and were 0.76 J/m² too high on average, most of all on nitrides, SiC and diamond, and their differences were worse than predicting none (1.04 against 0.54 J/m²). The dipole is unchecked. Where two metals' barriers were calculated to differ by 0.65 eV or more, the measured difference was typically a third of that, so a ranking of metals is the calculation's, and may not hold in real contacts. The 25 electron barriers that were calculated at 0.6 eV or less, with 1.5 eV or more for holes, were 0.5 eV too low on average. About a fifth of the library was added after this comparison: most of its magnets, ordered alloys and semimetals, every crystal of over 24 atoms, and those with Pr, Nd or a noble gas. Eleven electron barriers with those metals, seven of them Cr's, were then 0.77 eV off, or 0.43 without Cr on BN, which was 2.2 eV too low. Three more were stopped unfinished.", "properties": {"electron barrier": {"bar": "missed, with an error in a change of substrate of 0.63 eV, against a bar of 0.40 and 1.31 for predicting no change", "least_change_taken_as_resolved": "0.65 eV"}, "hole barrier": {"bar": "missed, with an error in a change of substrate of 0.80 eV, against a bar of 0.40 and 1.71 for predicting no change", "least_change_taken_as_resolved": "0.8 eV"}}, "failed": {"a barrier's change between two metals on one substrate": "an error of 0.44 eV, against a bar of 0.40 and 0.38 for predicting no change", "work of separation": "an error in a change of 1.04 J/m², against a bar of 0.45 and 0.54 for predicting no change"}}, "warnings": ["Nothing tests how far the two crystals would react in time, or whether this interface could be grown. Other faces, endings or oxygen contents can give very different values."], "caution": "Some of these results are doubtful; see the notes after them.", "substrate": {"formula": "Ge", "space_group": "Fd-3m", "lattice_lengths_A": [5.658, 5.658, 5.658], "face": "(110)", "cells_in_the_ending": 1, "outer_planes_before_relaxing": "Ge₂, Ge₂ at 2.0 Å", "hse06_gap_eV": 0.67, "r2scan_rvv10_gap_without_spin_orbit_coupling_eV": 0.44, "spin_orbit_coupling_included": true, "bare_ionisation_energy_eV": 4.77, "bare_electron_affinity_eV": 4.1}, "film": {"formula": "Mo", "space_group": "Im-3m", "lattice_lengths_A": [3.149, 3.149, 3.149], "face": "(110)", "cells_in_the_ending": 1, "outer_planes_before_relaxing": "Mo, Mo at 2.2 Å", "note": "The lattice lengths are the unstrained crystal's, and the bare levels the strained film's.", "bare_work_function_eV": 4.5}, "fit": "6 cells of Mo(110) on 2 of Ge(110), with [1-1-1] along [001], in 45.3 Å² and 84 atoms; the film is strained by +3.7% and +3.7% in the plane and −3.0% along its normal", "values": {"electron_barrier_eV": 0.56, "hole_barrier_eV": 0.11, "work_of_separation_J_per_m2": 3.47, "shortest_distance_across_A": 2.48, "interface_dipole_eV": -0.16}, "standard_errors": {}, "definitions": {"electron_barrier_eV": "The substrate's conduction edge less the Fermi level.", "hole_barrier_eV": "The Fermi level less the substrate's valence edge.", "work_of_separation_J_per_m2": "The energy to part the interface into two relaxed slabs, with the film still strained.", "shortest_distance_across_A": "The shortest distance between an atom of the substrate and one of the film.", "interface_dipole_eV": "How far joining raises the film's levels against the substrate's, from where a common vacuum level puts them."}, "search": ["the learned potential PET-MAD, with D3's dispersion, relaxed 32 placings, and has a work of separation of 3.34 J/m² for this one", "Ge ends, before relaxing and in one cell of its face, in Ge₂, Ge₂ at 2.0 Å", "the far face of Ge, away from the interface, is capped with hydrogen, which the count of atoms includes"], "other_endings": [], "bonding": "shortest distance across 2.48 Å (Mo–Ge, the film's atom first); contacts within 1.17 times their covalent radii and 0.7 Å of both atoms' shortest: Mo–Ge 26.5 per nm² at 2.48–2.90 Å", "structure": {"cell_A": [[0.0, 5.658, 0.0], [-8.002, 0.0, 0.0], [0.0, 0.0, 48.0]], "symbols": "Ge Ge Ge Ge Ge Ge Ge Ge Ge Ge Ge Ge Ge Ge Ge Ge Ge Ge Ge Ge Ge Ge H H Ge Ge Ge Ge Ge Ge Ge Ge Ge Ge Ge Ge Ge Ge Ge Ge Ge Ge Ge Ge Ge Ge H H Mo Mo Mo Mo Mo Mo Mo Mo Mo Mo Mo Mo Mo Mo Mo Mo Mo Mo Mo Mo Mo Mo Mo Mo Mo Mo Mo Mo Mo Mo Mo Mo Mo Mo Mo Mo", "substrate_atoms": 48, "positions_from_the_learned_potential_A": [[-2.0, 4.23, 8.22], [-4.0, 2.85, 8.22], [-4.0, 1.42, 10.19], [-2.0, 0.0, 10.19], [-2.0, 4.25, 12.19], [-4.0, 2.83, 12.19], [-4.0, 1.41, 14.19], [-2.0, 5.66, 14.19], [-2.0, 4.24, 16.19], [-4.0, 2.83, 16.19], [-4.0, 1.41, 18.19], [-2.0, 0.0, 18.19], [-2.0, 4.24, 20.19], [-4.0, 2.83, 20.19], [-4.0, 1.41, 22.19], [-2.0, 5.66, 22.19], [-2.0, 4.23, 24.17], [-4.0, 2.84, 24.21], [-3.99, 1.37, 26.17], [-1.99, 5.62, 26.16], [-1.77, 4.45, 28.3], [-3.96, 1.99, 28.52], [-2.0, 5.14, 6.97], [-3.99, 1.94, 6.98], [-6.0, 4.23, 8.22], [-8.0, 2.85, 8.22], [-8.0, 1.42, 10.19], [-6.0, 0.0, 10.19], [-6.0, 4.25, 12.19], [-8.0, 2.83, 12.19], [0.0, 1.41, 14.19], [-6.0, 5.66, 14.19], [-6.0, 4.24, 16.19], [0.0, 2.83, 16.19], [0.0, 1.41, 18.19], [-6.0, 0.0, 18.19], [-6.0, 4.24, 20.19], [0.0, 2.83, 20.19], [0.0, 1.41, 22.19], [-6.0, 5.66, 22.19], [-6.01, 4.24, 24.21], [-0.01, 2.84, 24.17], [-0.02, 1.44, 26.16], [-6.02, 0.04, 26.18], [-6.03, 5.07, 28.52], [-0.24, 2.62, 28.3], [-6.0, 5.14, 6.97], [-7.99, 1.94, 6.98], [-6.33, 5.42, 41.03], [-5.0, 0.71, 39.01], [-6.33, 5.42, 36.82], [-5.0, 0.71, 34.67], [-6.34, 5.39, 32.55], [-5.0, 0.71, 30.46], [-1.0, 0.7, 41.03], [-7.67, 1.65, 39.01], [-1.0, 0.71, 36.82], [-7.67, 1.65, 34.68], [-1.0, 0.71, 32.5], [-7.61, 1.54, 30.44], [-3.66, 1.65, 41.03], [-2.33, 2.59, 39.01], [-3.67, 1.65, 36.82], [-2.33, 2.6, 34.67], [-3.66, 1.68, 32.55], [-2.29, 2.62, 30.33], [-6.33, 2.59, 41.03], [-5.0, 3.54, 39.01], [-6.33, 2.59, 36.82], [-5.0, 3.53, 34.69], [-6.33, 2.6, 32.5], [-5.0, 3.53, 30.41], [-1.0, 3.53, 41.03], [-7.67, 4.48, 39.01], [-1.0, 3.53, 36.82], [-7.67, 4.48, 34.67], [-1.0, 3.54, 32.5], [-7.71, 4.45, 30.33], [-3.66, 4.48, 41.03], [-2.33, 5.42, 39.01], [-3.67, 4.48, 36.82], [-2.34, 5.42, 34.68], [-3.66, 4.47, 32.5], [-2.38, 5.53, 30.44]], "relaxed_positions_A": [[-2.0, 4.23, 8.22], [-4.0, 2.85, 8.22], [-4.0, 1.42, 10.19], [-2.0, 0.0, 10.19], [-2.0, 4.25, 12.19], [-4.0, 2.83, 12.19], [-4.0, 1.41, 14.19], [-2.0, 5.66, 14.19], [-2.0, 4.24, 16.19], [-4.0, 2.83, 16.19], [-4.0, 1.41, 18.19], [-2.0, 0.0, 18.19], [-2.0, 4.24, 20.19], [-4.0, 2.83, 20.19], [-4.0, 1.41, 22.19], [-2.0, 5.66, 22.19], [-1.99, 4.24, 24.17], [-3.99, 2.84, 24.21], [-3.98, 1.38, 26.18], [-1.99, 5.62, 26.16], [-1.76, 4.45, 28.31], [-4.01, 2.01, 28.52], [-2.0, 5.14, 6.97], [-3.99, 1.94, 6.98], [-6.0, 4.23, 8.22], [-8.0, 2.85, 8.22], [-8.0, 1.42, 10.19], [-6.0, 0.0, 10.19], [-6.0, 4.25, 12.19], [-8.0, 2.83, 12.19], [0.0, 1.41, 14.19], [-6.0, 5.66, 14.19], [-6.0, 4.24, 16.19], [0.0, 2.83, 16.19], [0.0, 1.41, 18.19], [-6.0, 0.0, 18.19], [-6.0, 4.24, 20.19], [0.0, 2.83, 20.19], [0.0, 1.41, 22.19], [-6.0, 5.66, 22.19], [-6.01, 4.23, 24.21], [-0.01, 2.84, 24.17], [-0.01, 1.45, 26.16], [-6.02, 0.03, 26.18], [-5.99, 5.06, 28.52], [-0.24, 2.62, 28.31], [-6.0, 5.14, 6.97], [-7.99, 1.94, 6.98], [-6.33, 5.42, 41.03], [-5.0, 0.71, 39.01], [-6.33, 5.42, 36.83], [-5.0, 0.71, 34.67], [-6.34, 5.39, 32.57], [-5.0, 0.71, 30.46], [-0.99, 0.71, 41.03], [-7.66, 1.65, 39.01], [-1.0, 0.71, 36.83], [-7.66, 1.65, 34.67], [-1.0, 0.71, 32.51], [-7.61, 1.52, 30.43], [-3.66, 1.65, 41.03], [-2.33, 2.59, 39.01], [-3.67, 1.65, 36.83], [-2.32, 2.59, 34.67], [-3.66, 1.69, 32.57], [-2.3, 2.63, 30.35], [-6.33, 2.59, 41.03], [-5.0, 3.54, 39.01], [-6.33, 2.59, 36.83], [-5.0, 3.54, 34.68], [-6.34, 2.59, 32.53], [-5.0, 3.54, 30.41], [-0.99, 3.53, 41.03], [-7.66, 4.48, 39.01], [-1.0, 3.54, 36.83], [-7.68, 4.48, 34.67], [-1.0, 3.54, 32.51], [-7.7, 4.44, 30.35], [-3.66, 4.48, 41.03], [-2.33, 5.42, 39.01], [-3.67, 4.48, 36.83], [-2.34, 5.42, 34.67], [-3.66, 4.48, 32.53], [-2.39, 5.56, 30.43]], "largest_force_eV_per_A": 0.045}, "notes_on_the_results": {"known_limit": "Against measurements of liquid metals on crystals with a gap, this method's works of separation did worse than predicting no change. They are those of ideal, clean faces, and can be many times the measured ones, above all on diamond, SiC and nitrides. Our DFT code often warns that a k-mesh, which is shifted off Γ, lacks the crystal's symmetry. For 107 bulk crystals with that warning, the HSE06 gaps were within 0.1 eV of VASP's. Its effect on the slabs is untested. ", "warnings": ["Alone, the slab of Ge has states deep in its gap, as a face that isn't fully reconstructed does. Its bare levels, the dipole and the work may therefore be far from a real surface's, and so may the line-up where the crystals hardly bond.", "The crystals have begun to react or mix, and the values include that. These atoms have lost at least half of their shortest bonds to their own crystal, and are bonded to the other: 2 Ge of Ge (from Ge to Mo)."]}, "run_times": ["structure search with the learned potential PET-MAD and D3 (84 atoms): 137 s on 16 vCPUs (AMD EPYC).", "r²SCAN+rVV10 potentials and edges of a bulk crystal in our DFT code (2 atoms): 3 s on 16 vCPUs (AMD EPYC).", "HSE06 band edges of a bulk crystal in our DFT code (2 atoms): 4 s on 16 vCPUs (AMD EPYC).", "r²SCAN+rVV10 relaxation of a slab in our DFT code, 3 runs (36 to 84 atoms): 17 to 182 s each on 16 vCPUs (AMD EPYC, Intel Xeon).", "r²SCAN+rVV10 single point of a slab in our DFT code, 3 runs (36 to 84 atoms): 12 to 159 s each on 16 vCPUs (AMD EPYC)."]}